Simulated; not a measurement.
{"formula": "Ni3PtSi4", "space_group": "Pm", "property": "Bader charges", "method": {"name": "r²SCAN, with Bader's analysis of the density", "program": "our DFT code", "known_error": "In our tests on over 100 crystals, our DFT code's and VASP's mean charges of an element differed by 0.01 e in the median, and by about 0.3 e at most, in perchlorates, where our DFT code's match a calculation with all the electrons."}, "notes": ["Sites are numbered by element in the order of the structure's list, and are given only where an element's atoms differ by 0.05 e or more.", "A Bader charge is not an oxidation state: in a salt it's usually smaller, and in an alloy it also counts how the atoms share the space.", "Our own script averages the atoms' charges, and gives any maximum of the density on a bond between two like atoms of a non-metal or metalloid to those atoms.", "Electrons between the atoms, as in an electride, count as an atom's unless the density has a maximum there.", "The values leave out spin–orbit coupling."], "structure": {"cell": {"a": 5.222, "b": 3.413, "c": 5.712, "beta": 90.22}, "sites": [["Ni", "1a", 0, 0, 0], ["Ni", "1a", 0.4937, 0, 0.8878], ["Ni", "1b", 0.5074, 0.5, 0.5102], ["Pt", "1b", 0.007, 0.5, 0.3851], ["Si", "1a", 0.3389, 0, 0.2704], ["Si", "1a", 0.8146, 0, 0.6292], ["Si", "1b", 0.1911, 0.5, 0.7905], ["Si", "1b", 0.6756, 0.5, 0.1011]], "relaxed_in": "r²SCAN", "starting_structure": "a guess, made by putting other elements into another crystal's structure, and relaxing or resizing it with learned potentials"}, "values": {"mean_charges_e": {"Ni": -0.41, "Pt": -1.51, "Si": 0.69}, "charges_of_unlike_sites_e": {"Ni1": -0.42, "Ni2": -0.53, "Ni3": -0.28, "Si1": 0.59, "Si2": 0.86, "Si3": 0.62, "Si4": 0.67}, "mean_basin_volumes_Å3": {"Ni": 12.0, "Pt": 19.9, "Si": 11.5}}, "ground_state": {"method": "r²SCAN", "program": "our DFT code", "energy_above_hull_meV_per_atom": 8, "magnetic_order": "none"}, "run_times": {"this_property": ["Our DFT code, r²SCAN single point with Bader charges (8 atoms, 840 k-points): 16 s on 16 vCPUs (AMD EPYC)."]}}